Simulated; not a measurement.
{"material": "Pm-3m CoAl(100) on R-3 La₄Ti₃O₁₂(0001)", "family": "metals on semiconductors and insulators", "design": {"substrate": "La4Ti3O12", "film": "CoAl", "fit": 1}, "method": "One abrupt interface between two stoichiometric slabs in vacuum, at 0 K, with the film strained to the substrate. Indices are on the axes of each space group's standard setting. Each crystal was relaxed beforehand in r²SCAN+rVV10 in VASP. The learned potential PET-MAD ranked its faces and endings, and with D3 chose the arrangement, and but for magnetic metals and some other magnets set the film's thinning and inner displacements and each slab's far face, which DFT holds as they are. r²SCAN+rVV10 in our DFT code (PAW, 480 eV, dipole correction) relaxed up to 6 Å on each side of the interface, and the same atoms of each slab alone, for up to three pairs of endings. The values are those of the pair with the highest work of separation less the cost of its two cuts, which is the potential's less what the bare slabs gain in DFT. Band edges are those of the unstrained bulk crystals in HSE06, plus any spin–orbit shift from r²SCAN in VASP, lined up by the atoms' potentials in each slab's middle, and followed to the interface along any field there.", "check_against_measurements": {"summary": "The barriers were compared with published measurements on 249 pairs, whatever face was measured and with a pair's two barriers related by its measured gap, and were 0.45 eV off for electrons and 0.53 for holes (root mean square), with the largest misses on wide gaps. Their differences between two substrates under one metal beat predicting none, though for electrons only narrowly without the gaps of over 5 eV, but those between two metals on one substrate didn't: they were 0.44 eV off against 0.38, though 70% of those measured at 0.2 eV or more had the right sign. The works were compared with those of 62 pairs, mostly from liquid drops on ceramics or glass and then raised by 28% (the median by which the solid metals' calculated surface energies exceed their liquids' measured surface tensions), and were 0.76 J/m² too high on average, most of all on nitrides, SiC and diamond, and their differences were worse than predicting none (1.04 against 0.54 J/m²). The dipole is unchecked. Where two metals' barriers were calculated to differ by 0.65 eV or more, the measured difference was typically a third of that, so a ranking of metals is the calculation's, and may not hold in real contacts. The 25 electron barriers that were calculated at 0.6 eV or less, with 1.5 eV or more for holes, were 0.5 eV too low on average. About a fifth of the library was added after this comparison: most of its magnets, ordered alloys and semimetals, every crystal of over 24 atoms, and those with Pr, Nd or a noble gas. Eleven electron barriers with those metals, seven of them Cr's, were then 0.77 eV off, or 0.43 without Cr on BN, which was 2.2 eV too low. Three more were stopped unfinished.", "properties": {"electron barrier": {"bar": "missed, with an error in a change of substrate of 0.63 eV, against a bar of 0.40 and 1.31 for predicting no change", "least_change_taken_as_resolved": "0.65 eV"}, "hole barrier": {"bar": "missed, with an error in a change of substrate of 0.80 eV, against a bar of 0.40 and 1.71 for predicting no change", "least_change_taken_as_resolved": "0.8 eV"}}, "failed": {"a barrier's change between two metals on one substrate": "an error of 0.44 eV, against a bar of 0.40 and 0.38 for predicting no change", "work of separation": "an error in a change of 1.04 J/m², against a bar of 0.45 and 0.54 for predicting no change"}}, "known_limit": "Against measurements of liquid metals on crystals with a gap, this method's works of separation did worse than predicting no change. They are those of ideal, clean faces, and can be many times the measured ones, above all on diamond, SiC and nitrides. Our DFT code often warns that a k-mesh, which is shifted off Γ, lacks the crystal's symmetry. For 107 bulk crystals with that warning, the HSE06 gaps were within 0.1 eV of VASP's. Its effect on the slabs is untested.", "warnings": ["Nothing tests how far the two crystals would react in time, or whether this interface could be grown. Other faces, endings or oxygen contents can give very different values."], "substrate": {"formula": "La4Ti3O12", "space_group": "R-3", "lattice_lengths_A": [5.55, 5.55, 26.082], "face": "(0001)", "cells_in_the_ending": 1, "outer_planes_before_relaxing": "La, O₃ at 0.3 Å, Ti at 1.1 Å, LaO₃ at 2.4 Å", "on_the_relaxed_bare_face": "each element's outermost atom lies at a depth of 0.0 Å for La, 0.0 Å for O and 0.8 Å for Ti", "hse06_gap_eV": 4.5, "r2scan_rvv10_gap_without_spin_orbit_coupling_eV": 3.38, "spin_orbit_coupling_included": true, "bare_ionisation_energy_eV": 6.14, "bare_electron_affinity_eV": 1.64}, "film": {"formula": "CoAl", "space_group": "Pm-3m", "lattice_lengths_A": [2.817, 2.817, 2.817], "face": "(100)", "cells_in_the_ending": 1, "outer_planes_before_relaxing": "Co, Al at 1.4 Å, Co at 2.8 Å", "on_the_relaxed_bare_face": "each element's outermost atom lies at a depth of 0.0 Å for Co and 1.2 Å for Al", "note": "The lattice lengths are the unstrained crystal's, and the bare levels the strained film's.", "bare_work_function_eV": 4.25}, "fit": "10 cells of CoAl(100) on 3 of La₄Ti₃O₁₂(0001), with [001] along [1-210], in 80.0 Å² and 271 atoms; the film is strained by +2.4% and −1.5% in the plane and −0.2% along its normal", "values": {"electron_barrier_eV": 0.63, "hole_barrier_eV": 3.86, "work_of_separation_J_per_m2": 2.17, "shortest_distance_across_A": 1.93, "interface_dipole_eV": 1.98}, "standard_errors": {}, "definitions": {"electron_barrier_eV": "The substrate's conduction edge less the Fermi level.", "hole_barrier_eV": "The Fermi level less the substrate's valence edge.", "work_of_separation_J_per_m2": "The energy to part the interface into two relaxed slabs, with the film still strained.", "shortest_distance_across_A": "The shortest distance between an atom of the substrate and one of the film.", "interface_dipole_eV": "How far joining raises the film's levels against the substrate's, from where a common vacuum level puts them."}, "search": ["the learned potential PET-MAD, with D3's dispersion, relaxed 32 placings of 2 pairs of endings, and has a work of separation of 2.39 J/m² for this one", "La₄Ti₃O₁₂ ends, before relaxing and in one cell of its face, in La, O₃ at 0.3 Å, Ti at 1.1 Å, LaO₃ at 2.4 Å", "CoAl ends, before relaxing and in one cell of its face, in Co, Al at 1.4 Å, Co at 2.8 Å"], "other_endings": ["in the same DFT with CoAl ending in Al, Co at 1.4 Å, Al at 2.8 Å, which ranks 0.71 J/m² behind: electron barrier 0.31 eV, hole barrier 4.19 eV, dipole +1.99 eV and work of separation 1.45 J/m², with a bare work function of 3.94 eV for CoAl and Al–O nearest across (its joined cell's furthest atom, of O, moved 0.57 Å; less sure, for charge in r²SCAN's own bands)"], "bonding": "shortest distance across 1.93 Å (Co–O, the film's atom first); contacts within 1.17 times their covalent radii and 0.7 Å of both atoms' shortest: Co–O 11.2 per nm² at 1.93–2.19 Å, Co–La 2.5 per nm² at 2.28–2.59 Å, Al–La 1.2 per nm² at 3.23 Å", "structure": {"cell_A": [[5.55, 0.0, 0.0], [-2.775, 14.418, 0.0], [0.0, 0.0, 51.84]], "symbols": "La O O O Ti La O O O Ti O O O La Ti O O O La La O O O Ti La O O O Ti O O O La Ti O O O La La O O O Ti La O O O Ti O O O La Ti O O O La La O O O Ti La O O O Ti O O O La Ti O O O La La O O O Ti La O O O Ti O O O La Ti O O O La La O O O Ti La O O O Ti O O O La Ti O O O La La O O O Ti La O O O Ti O O O La Ti O O O La La O O O Ti La O O O Ti O O O La Ti O O O La La O O O Ti La O O O Ti O O O La Ti O O O La Al Co Al Co Al Co Al Co Al Co Al Co Al Co Al Co Al Co Al Co Al Co Al Co Al Co Al Co Al Co Al Co Al Co Al Co Al Co Al Co Al Co Al Co Al Co Al Co Al Co Al Co Al Co Al Co Al Co Al Co Al Co Al Co Al Co Al Co Al Co Al Co Al Co Al Co Al Co Al Co Al Co Al Co Al Co Al Co Al Co Al Co Al Co Al Co Al Co Al Co", "substrate_atoms": 171, "positions_from_the_learned_potential_A": [[-0.0, 3.21, 6.77], [3.93, 0.42, 6.8], [1.17, 1.2, 6.8], [3.22, 3.19, 6.8], [2.77, 1.6, 7.58], [2.77, 4.81, 8.71], [1.53, 2.73, 8.91], [4.36, 2.11, 8.92], [-0.36, 4.77, 8.91], [0.0, 3.2, 10.05], [4.01, 3.71, 11.11], [1.22, 4.29, 11.1], [0.34, 1.61, 11.11], [2.77, 1.6, 11.21], [2.77, 4.81, 12.39], [4.31, 1.14, 13.2], [1.6, 0.5, 13.2], [2.41, 3.17, 13.2], [0.0, 3.2, 13.51], [2.77, 1.6, 15.2], [4.01, 3.67, 15.51], [1.17, 4.3, 15.51], [0.37, 1.64, 15.51], [0.0, 0.0, 16.32], [-0.0, 3.2, 17.51], [4.32, 1.08, 17.62], [1.55, 0.52, 17.62], [2.45, 3.2, 17.62], [2.77, 1.6, 18.7], [1.23, 2.12, 19.78], [4.0, 2.68, 19.78], [3.1, 0.0, 19.78], [0.0, 0.0, 19.9], [-0.0, 3.2, 21.08], [4.31, 4.34, 21.9], [1.6, 3.71, 21.9], [5.18, 1.57, 21.9], [2.77, 1.6, 22.2], [2.77, 4.81, 23.9], [1.24, 2.07, 24.2], [3.95, 2.7, 24.2], [3.14, 0.04, 24.2], [0.0, 3.2, 25.02], [2.78, 1.58, 26.17], [4.35, 4.24, 26.31], [1.55, 3.68, 26.35], [5.23, 1.58, 26.33], [2.78, 14.41, 27.37], [4.06, 0.54, 28.6], [1.26, 1.05, 28.51], [3.17, 3.24, 28.53], [0.08, 3.18, 28.57], [2.82, 1.68, 29.91], [1.62, 2.87, 30.68], [4.35, 2.06, 30.95], [-0.34, 4.67, 30.33], [2.8, 14.31, 30.56], [2.77, 8.02, 6.77], [1.16, 5.23, 6.8], [3.95, 6.0, 6.8], [0.45, 8.0, 6.8], [-0.0, 6.41, 7.58], [-0.0, 9.61, 8.71], [-1.24, 7.53, 8.91], [1.59, 6.92, 8.92], [2.42, 9.57, 8.91], [2.78, 8.01, 10.05], [1.23, 8.52, 11.11], [-1.56, 9.1, 11.1], [3.11, 6.42, 11.11], [0.0, 6.41, 11.21], [-0.0, 9.61, 12.39], [1.54, 5.94, 13.2], [4.38, 5.31, 13.2], [-0.37, 7.97, 13.2], [2.77, 8.01, 13.51], [-0.0, 6.41, 15.2], [1.24, 8.48, 15.51], [-1.6, 9.11, 15.51], [3.14, 6.44, 15.51], [2.77, 4.81, 16.32], [2.77, 8.01, 17.51], [1.55, 5.89, 17.62], [4.32, 5.33, 17.62], [-0.32, 8.01, 17.62], [-0.0, 6.41, 18.7], [4.0, 6.93, 19.78], [1.23, 7.49, 19.78], [0.32, 4.81, 19.78], [2.77, 4.81, 19.9], [2.77, 8.01, 21.08], [1.54, 9.15, 21.9], [-1.17, 8.51, 21.9], [2.41, 6.37, 21.9], [-0.0, 6.41, 22.2], [-0.0, 9.61, 23.9], [4.01, 6.87, 24.2], [1.17, 7.51, 24.2], [0.37, 4.84, 24.2], [2.77, 8.01, 25.02], [-0.0, 6.41, 26.15], [1.53, 9.06, 26.36], [-1.27, 8.53, 26.37], [2.45, 6.33, 26.21], [2.81, 4.81, 27.31], [1.31, 5.39, 28.41], [4.01, 5.96, 28.33], [0.29, 8.05, 28.55], [2.74, 8.01, 28.64], [0.02, 6.34, 29.72], [-1.28, 7.25, 30.67], [1.53, 6.89, 30.66], [2.37, 9.55, 30.72], [2.87, 4.91, 30.51], [-0.0, 12.82, 6.77], [-1.62, 10.04, 6.8], [1.17, 10.81, 6.8], [-2.33, 12.81, 6.8], [2.77, 11.22, 7.58], [5.55, 0.0, 8.71], [1.53, 12.34, 8.91], [-1.19, 11.72, 8.92], [-0.36, 14.38, 8.91], [0.0, 12.82, 10.05], [-1.54, 13.33, 11.11], [1.22, 13.91, 11.1], [0.34, 11.23, 11.11], [2.77, 11.21, 11.21], [2.77, 14.42, 12.39], [-1.24, 10.75, 13.2], [1.6, 10.11, 13.2], [2.41, 12.78, 13.2], [-0.0, 12.82, 13.51], [2.77, 11.21, 15.2], [-1.54, 13.28, 15.51], [1.17, 13.92, 15.51], [0.37, 11.25, 15.51], [0.0, 9.61, 16.32], [-0.0, 12.82, 17.51], [-1.23, 10.69, 17.62], [1.55, 10.14, 17.62], [2.45, 12.81, 17.62], [2.77, 11.21, 18.7], [1.23, 11.74, 19.78], [-1.55, 12.29, 19.78], [3.1, 9.61, 19.78], [0.0, 9.61, 19.9], [-0.0, 12.82, 21.08], [-1.24, 13.95, 21.9], [1.6, 13.32, 21.9], [-0.37, 11.18, 21.9], [2.77, 11.21, 22.2], [-2.77, 14.42, 23.9], [1.24, 11.68, 24.2], [-1.6, 12.31, 24.2], [3.14, 9.65, 24.2], [0.0, 12.82, 25.02], [2.76, 11.22, 26.19], [-1.26, 13.88, 26.32], [1.49, 13.35, 26.37], [-0.33, 11.2, 26.34], [-0.02, 9.61, 27.38], [-1.59, 10.12, 28.54], [1.17, 10.68, 28.53], [3.07, 12.79, 28.48], [-0.02, 12.83, 28.69], [2.73, 11.15, 29.85], [1.49, 12.28, 30.67], [-1.26, 11.83, 30.66], [2.35, 0.12, 30.75], [-0.11, 9.53, 30.67], [0.33, 2.17, 45.07], [4.5, 0.72, 43.75], [0.34, 2.17, 42.31], [4.5, 0.73, 40.92], [0.34, 2.17, 39.53], [4.5, 0.73, 38.12], [0.33, 2.17, 36.72], [4.5, 0.7, 35.35], [0.37, 2.11, 33.97], [4.43, 0.88, 32.68], [3.11, 2.17, 45.07], [1.72, 0.72, 43.75], [3.11, 2.17, 42.31], [1.72, 0.73, 40.92], [3.11, 2.17, 39.53], [1.72, 0.73, 38.12], [3.11, 2.18, 36.72], [1.73, 0.69, 35.35], [3.07, 2.2, 34.01], [1.87, 0.66, 32.61], [0.33, 5.05, 45.07], [4.5, 3.61, 43.75], [0.34, 5.05, 42.31], [4.5, 3.61, 40.92], [0.34, 5.05, 39.53], [4.5, 3.61, 38.12], [0.33, 5.05, 36.71], [4.5, 3.64, 35.3], [0.31, 5.05, 33.74], [4.52, 3.36, 32.53], [3.11, 5.05, 45.07], [1.72, 3.61, 43.75], [3.11, 5.05, 42.31], [1.72, 3.61, 40.92], [3.11, 5.05, 39.53], [1.72, 3.61, 38.12], [3.11, 5.05, 36.7], [1.71, 3.64, 35.31], [3.1, 5.04, 33.74], [1.66, 3.38, 32.55], [0.33, 7.94, 45.07], [-1.05, 6.49, 43.75], [0.34, 7.93, 42.31], [-1.05, 6.49, 40.92], [0.34, 7.93, 39.53], [-1.05, 6.49, 38.12], [0.34, 7.92, 36.72], [-1.05, 6.47, 35.29], [0.37, 7.98, 33.93], [-1.09, 6.73, 32.54], [3.11, 7.94, 45.07], [1.72, 6.49, 43.75], [3.11, 7.93, 42.31], [1.72, 6.49, 40.92], [3.11, 7.93, 39.53], [1.72, 6.49, 38.12], [3.11, 7.91, 36.72], [1.71, 6.46, 35.3], [3.07, 7.9, 33.99], [1.66, 6.64, 32.55], [0.33, 10.82, 45.07], [-1.05, 9.38, 43.75], [0.34, 10.82, 42.31], [-1.05, 9.38, 40.92], [0.34, 10.82, 39.53], [-1.05, 9.38, 38.12], [0.34, 10.83, 36.74], [-1.04, 9.39, 35.38], [0.37, 10.83, 33.92], [-1.11, 9.4, 32.82], [3.11, 10.82, 45.07], [1.72, 9.38, 43.75], [3.11, 10.82, 42.31], [1.72, 9.38, 40.92], [3.11, 10.82, 39.53], [1.72, 9.38, 38.12], [3.11, 10.83, 36.74], [1.73, 9.39, 35.37], [3.09, 10.9, 33.99], [1.9, 9.43, 32.63], [0.33, 13.7, 45.07], [-1.05, 12.26, 43.75], [0.34, 13.7, 42.31], [-1.05, 12.26, 40.92], [0.34, 13.7, 39.53], [-1.05, 12.26, 38.12], [0.34, 13.7, 36.74], [-1.05, 12.27, 35.35], [0.34, 13.64, 33.9], [-1.09, 12.15, 32.56], [-2.44, 13.7, 45.07], [1.72, 12.26, 43.75], [-2.44, 13.7, 42.31], [1.72, 12.26, 40.92], [-2.44, 13.7, 39.53], [1.72, 12.26, 38.12], [-2.44, 13.7, 36.73], [1.72, 12.28, 35.35], [-2.44, 13.7, 33.84], [1.68, 12.22, 32.56]], "relaxed_positions_A": [[0.0, 3.21, 6.77], [3.93, 0.42, 6.8], [1.17, 1.2, 6.8], [3.22, 3.19, 6.8], [2.77, 1.6, 7.58], [2.77, 4.81, 8.71], [1.53, 2.73, 8.91], [4.36, 2.11, 8.92], [-0.36, 4.77, 8.91], [0.0, 3.2, 10.05], [4.01, 3.71, 11.11], [1.22, 4.29, 11.1], [0.34, 1.61, 11.11], [2.77, 1.6, 11.21], [2.77, 4.81, 12.39], [4.31, 1.14, 13.2], [1.6, 0.5, 13.2], [2.41, 3.17, 13.2], [0.0, 3.2, 13.51], [2.77, 1.6, 15.2], [4.01, 3.67, 15.51], [1.17, 4.3, 15.51], [0.37, 1.64, 15.51], [0.0, 0.0, 16.32], [0.0, 3.2, 17.51], [4.32, 1.08, 17.62], [1.55, 0.52, 17.62], [2.45, 3.2, 17.62], [2.77, 1.6, 18.7], [1.23, 2.12, 19.78], [4.0, 2.68, 19.78], [3.1, 0.0, 19.78], [0.0, 0.0, 19.9], [0.0, 3.2, 21.08], [4.31, 4.34, 21.9], [1.6, 3.71, 21.9], [5.18, 1.57, 21.9], [2.77, 1.6, 22.2], [2.77, 4.81, 23.9], [1.24, 2.07, 24.2], [3.95, 2.7, 24.2], [3.14, 0.04, 24.2], [0.0, 3.2, 25.02], [2.78, 1.59, 26.22], [4.34, 4.26, 26.3], [1.55, 3.69, 26.33], [5.22, 1.58, 26.32], [2.77, 14.41, 27.37], [4.02, 0.53, 28.55], [1.24, 1.06, 28.5], [3.14, 3.23, 28.5], [0.06, 3.19, 28.58], [2.81, 1.68, 29.9], [1.62, 2.86, 30.68], [4.36, 2.06, 30.86], [-0.36, 4.68, 30.35], [2.78, 14.33, 30.6], [2.77, 8.02, 6.77], [1.16, 5.23, 6.8], [3.95, 6.0, 6.8], [0.45, 8.0, 6.8], [-0.0, 6.41, 7.58], [-0.0, 9.61, 8.71], [-1.24, 7.53, 8.91], [1.59, 6.92, 8.92], [2.42, 9.57, 8.91], [2.78, 8.01, 10.05], [1.23, 8.52, 11.11], [-1.56, 9.1, 11.1], [3.11, 6.42, 11.11], [0.0, 6.41, 11.21], [0.0, 9.61, 12.39], [1.54, 5.94, 13.2], [4.38, 5.31, 13.2], [-0.37, 7.97, 13.2], [2.77, 8.01, 13.51], [0.0, 6.41, 15.2], [1.24, 8.48, 15.51], [-1.6, 9.11, 15.51], [3.14, 6.44, 15.51], [2.77, 4.81, 16.32], [2.77, 8.01, 17.51], [1.55, 5.89, 17.62], [4.32, 5.33, 17.62], [-0.32, 8.01, 17.62], [0.0, 6.41, 18.7], [4.0, 6.93, 19.78], [1.23, 7.49, 19.78], [0.32, 4.81, 19.78], [2.77, 4.81, 19.9], [2.77, 8.01, 21.08], [1.54, 9.15, 21.9], [-1.17, 8.51, 21.9], [2.41, 6.37, 21.9], [0.0, 6.41, 22.2], [0.0, 9.61, 23.9], [4.01, 6.87, 24.2], [1.17, 7.51, 24.2], [0.37, 4.84, 24.2], [2.77, 8.01, 25.02], [-0.0, 6.42, 26.19], [1.52, 9.07, 26.35], [-1.26, 8.53, 26.34], [2.44, 6.35, 26.22], [2.8, 4.82, 27.32], [1.28, 5.39, 28.4], [4.01, 5.96, 28.34], [0.28, 8.04, 28.53], [2.73, 8.01, 28.65], [0.02, 6.35, 29.74], [-1.28, 7.26, 30.69], [1.54, 6.89, 30.67], [2.35, 9.56, 30.71], [2.87, 4.9, 30.56], [0.0, 12.82, 6.77], [-1.62, 10.04, 6.8], [1.17, 10.81, 6.8], [-2.33, 12.81, 6.8], [2.77, 11.22, 7.58], [5.55, 0.0, 8.71], [1.53, 12.34, 8.91], [-1.19, 11.72, 8.92], [-0.36, 14.38, 8.91], [0.0, 12.82, 10.05], [-1.54, 13.33, 11.11], [1.22, 13.91, 11.1], [0.34, 11.23, 11.11], [2.77, 11.21, 11.21], [2.77, 14.42, 12.39], [-1.24, 10.75, 13.2], [1.6, 10.11, 13.2], [2.41, 12.78, 13.2], [0.0, 12.82, 13.51], [2.77, 11.21, 15.2], [-1.54, 13.28, 15.51], [1.17, 13.92, 15.51], [0.37, 11.25, 15.51], [0.0, 9.61, 16.32], [0.0, 12.82, 17.51], [-1.23, 10.69, 17.62], [1.55, 10.14, 17.62], [2.45, 12.81, 17.62], [2.77, 11.21, 18.7], [1.23, 11.74, 19.78], [-1.55, 12.29, 19.78], [3.1, 9.61, 19.78], [0.0, 9.61, 19.9], [0.0, 12.82, 21.08], [-1.24, 13.95, 21.9], [1.6, 13.32, 21.9], [-0.37, 11.18, 21.9], [2.77, 11.21, 22.2], [-2.77, 14.42, 23.9], [1.24, 11.68, 24.2], [-1.6, 12.31, 24.2], [3.14, 9.65, 24.2], [0.0, 12.82, 25.02], [2.76, 11.22, 26.23], [-1.25, 13.88, 26.32], [1.51, 13.35, 26.34], [-0.34, 11.21, 26.33], [-0.03, 9.62, 27.39], [-1.61, 10.13, 28.5], [1.16, 10.69, 28.51], [3.05, 12.8, 28.47], [-0.04, 12.83, 28.68], [2.7, 11.17, 29.85], [1.48, 12.3, 30.66], [-1.28, 11.82, 30.66], [2.34, 0.11, 30.74], [-0.15, 9.54, 30.72], [0.36, 2.16, 45.13], [4.52, 0.72, 43.81], [0.36, 2.16, 42.37], [4.52, 0.72, 40.98], [0.36, 2.16, 39.58], [4.52, 0.72, 38.18], [0.36, 2.17, 36.76], [4.52, 0.69, 35.39], [0.39, 2.09, 34.03], [4.45, 0.9, 32.72], [3.13, 2.16, 45.13], [1.75, 0.72, 43.81], [3.14, 2.16, 42.37], [1.75, 0.72, 40.98], [3.14, 2.16, 39.58], [1.75, 0.72, 38.18], [3.14, 2.17, 36.77], [1.76, 0.69, 35.39], [3.1, 2.2, 34.05], [1.9, 0.66, 32.64], [0.36, 5.05, 45.13], [4.52, 3.6, 43.81], [0.36, 5.04, 42.37], [4.52, 3.6, 40.98], [0.36, 5.04, 39.58], [4.52, 3.6, 38.18], [0.35, 5.05, 36.75], [4.53, 3.63, 35.34], [0.33, 5.04, 33.77], [4.55, 3.36, 32.57], [3.13, 5.05, 45.13], [1.75, 3.6, 43.81], [3.14, 5.04, 42.37], [1.75, 3.6, 40.98], [3.14, 5.04, 39.58], [1.75, 3.6, 38.18], [3.14, 5.04, 36.74], [1.73, 3.64, 35.35], [3.12, 5.03, 33.78], [1.67, 3.35, 32.58], [0.36, 7.93, 45.13], [-1.03, 6.49, 43.81], [0.36, 7.93, 42.37], [-1.03, 6.49, 40.98], [0.36, 7.93, 39.58], [-1.03, 6.49, 38.18], [0.36, 7.91, 36.76], [-1.02, 6.46, 35.34], [0.39, 7.96, 33.99], [-1.07, 6.74, 32.57], [3.13, 7.93, 45.13], [1.75, 6.49, 43.81], [3.14, 7.93, 42.37], [1.75, 6.49, 40.98], [3.14, 7.93, 39.58], [1.75, 6.49, 38.18], [3.14, 7.91, 36.77], [1.73, 6.45, 35.35], [3.1, 7.9, 34.02], [1.67, 6.65, 32.58], [0.36, 10.81, 45.13], [-1.03, 9.37, 43.81], [0.36, 10.81, 42.37], [-1.03, 9.37, 40.98], [0.36, 10.81, 39.58], [-1.03, 9.37, 38.18], [0.36, 10.82, 36.78], [-1.02, 9.38, 35.42], [0.4, 10.82, 33.96], [-1.04, 9.38, 32.82], [3.13, 10.81, 45.13], [1.75, 9.37, 43.81], [3.14, 10.81, 42.37], [1.75, 9.37, 40.98], [3.14, 10.81, 39.58], [1.75, 9.37, 38.18], [3.14, 10.82, 36.78], [1.76, 9.38, 35.41], [3.13, 10.88, 34.0], [1.93, 9.42, 32.64], [0.36, 13.7, 45.13], [-1.03, 12.25, 43.81], [0.36, 13.7, 42.37], [-1.03, 12.25, 40.98], [0.36, 13.7, 39.58], [-1.03, 12.25, 38.18], [0.36, 13.69, 36.78], [-1.02, 12.26, 35.38], [0.37, 13.64, 33.93], [-1.07, 12.14, 32.58], [-2.42, 13.7, 45.13], [1.75, 12.25, 43.81], [-2.41, 13.7, 42.37], [1.75, 12.25, 40.98], [-2.41, 13.7, 39.58], [1.75, 12.25, 38.18], [-2.41, 13.7, 36.77], [1.75, 12.27, 35.39], [-2.42, 13.7, 33.87], [1.7, 12.21, 32.58]], "largest_force_eV_per_A": 0.045}, "run_times": ["structure search with the learned potential PET-MAD and D3 (271 atoms): 459 s on 16 vCPUs (Intel Xeon).", "r²SCAN+rVV10 potentials and edges of a bulk crystal in our DFT code (19 atoms): 8 s on 16 vCPUs (AMD EPYC).", "HSE06 band edges of a bulk crystal in our DFT code (19 atoms): 15 s on 60 vCPUs (AMD EPYC).", "r²SCAN+rVV10 relaxation of a slab in our DFT code, 5 runs (100 to 271 atoms): 189 to 2,112 s each on 16 vCPUs (Intel Xeon).", "r²SCAN+rVV10 single point of a slab in our DFT code, 2 runs (271 atoms): 391 to 625 s each on 60 vCPUs (AMD EPYC, Intel Xeon).", "r²SCAN+rVV10 single point of a slab in our DFT code, 3 runs (100 to 171 atoms): 86 to 200 s each on 16 vCPUs (AMD EPYC, Intel Xeon)."]}